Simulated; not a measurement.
{"subject": "Diffusion of the Si vacancy along the coincidence interface of tetragonal MoSi2(110) with Si-terminated 3C-SiC(111)", "series": ["Vacancies, alone or with a guest, diffusing along the coincidence interface of tetragonal MoSi2(110) with Si-terminated 3C-SiC(111), in which the moving element changes", "Diffusion of the Si vacancy along interfaces of MoSi2 (C11b), in which the liner or cap changes"], "method": "Plane-wave PAW r²SCAN, at a cutoff of 450 eV, with no spin–orbit coupling, zero-point energy, tunnelling or entropy. The periodic cell has 144 sites and one defect, 9.0 Å from its images. Its size is fixed, as are the atoms at its second interface, 13.5 Å away through the MoSi2 and 10.5 Å on the other side. The perfect crystal's cell has 81 sites, and meshes that are about as dense. The perfect crystal's lowest form was also relaxed in r²SCAN in a cell of 432 sites. That changes its lowest energy by -0.51 eV in r²SCAN, -0.42 eV in PBEsol and -0.42 eV in RPBE, and the segregation energies count from there. The perfect crystal's barriers are still the smaller cell's. A learned potential proposed the defect's forms and the hops between them, some of several atoms at once, from 4.5 Å into the MoSi2, where heights are negative, to 1.0 Å beyond the interface. Any Si site of the SiC in that zone counted as the wire's do. An optimiser of ours then relaxed on r²SCAN's forces the forms that might be lowest, and the forms and saddles of the lowest routes, aiming at 0.03 eV/Å, on 6 k-points and with a Gaussian smearing of 0.25 eV. Those runs had no spin. Hops in which atoms pass from site to site in a ring round the cell, or that take an antisite about half its width from the rest of the defect, were left out. Each relaxed hop was traced from end to end, in steps that move no atom by more than about 1 Å, so a short one may have no points but its ends and its top. No frequencies were calculated. Each energy is a single point on 35 k-points, with a search for lower electronic states, extrapolated from a smearing of 0.15 eV. There the program solves a few k-points and interpolates to the rest, and the search's trials take a coarser mesh. The other methods are such single points on r²SCAN's deciding structures, on 35 k-points, scaled to their own volume of MoSi2: PBEsol (390 eV, lengths × 0.9978) and RPBE (390 eV, lengths × 1.0101). Lengths, charges and moments are r²SCAN's. A route is a chain of hops that carries the defect on without end, at least partly along the named direction, and its migration barrier is its highest point over that defect's lowest form. Either element could hop into the vacancy, making antisites near it (up to three in the search's starts), so the defect is any such group that lacks one Si atom, and it travels whole. Routes that need a second vacancy are left out. The clean interface has the crystal's composition, and a strongly bound defect may mean that a real one doesn't. Each migration barrier counts from the lowest state in its own cell, so where the interface binds the mover it can have a higher one than the crystal and still carry more.", "known_errors": "In random cases without a gap, a second search, twice as hard and on another potential, changed the easiest direction's value by 0.03 eV on average (2% of the mean value), and by over 0.1 eV in 4 of 32, and the other direction's by 0.02 eV on average (1% of the mean value), and by over 0.1 eV in 3 of 32. In tests, mostly of metals' grain boundaries, a new search in a cell of about twice the area changed the easiest direction's value by 0.15 eV on average (8% of the mean value), and by over 0.1 eV in 7 of 12, and the other direction's by 0.13 eV on average (6% of the mean value), and by over 0.1 eV in 3 of 11. One ordered boundary or interface at 0 K isn't a real one, which is more disordered and has many routes. In MoSi2 and WSi2 a defect's energy can converge slowly with the cell's size. So a weak binding's sign may differ at a lower coverage. ", "lab_check": "This sort missed its lab check, of activation energies along wires' interfaces. Differences between liners or caps were off by 0.39 eV, or 128% of their measured size. Real liners and caps are often amorphous, and ours are crystals.", "clean_interface": {"method": "r²SCAN", "surface_cells_of_wire_and_partner": [4, 9], "angle_between_their_shortest_lattice_vectors_deg": 0.1, "wire_strain_percent": 0, "partner_principal_strains_percent": [-2.0, -2.3], "wire_thickness_A": 13.5, "partner_thickness_A": 10.5, "wire_atoms_in_a_full_layer": 12, "wire_atoms_added_at_the_interface": 0, "wires_outer_layers": [{"atoms": 12, "spacing_from_the_partners_first_layer_A": 2.42}], "pairs_across_the_interface": {"Mo-C": {"shortest_A": 3.04}, "Mo-Si": {"shortest_A": 2.52, "within_3.18_A": {"pairs_per_nm2": 9.9, "mean_A": 2.78}}, "Si-C": {"shortest_A": 3.09}, "Si-Si": {"shortest_A": 2.34, "within_2.66_A": {"pairs_per_nm2": 2.8, "mean_A": 2.4}}}, "work_of_separation_J_m2": 3.28, "work_of_parting_one_layer_within_the_wire_J_m2": 4.05, "found_by": "learned potentials' searches over translations and the number of the wire's formula units, with the lowest forms relaxed in r²SCAN. The orientation and termination were chosen, and the interface was kept sharp."}, "in_the_perfect_crystal": [{"defect": "the Si vacancy", "searched": {"PET-MAD": {"starts": 283, "forms": 243, "paths": 24}, "r²SCAN": {"forms": 8, "paths": 1}}, "forms": [{"form": "A", "emptiest_Si_site_before_it_was_emptied": {"neighbours_A": {"Si": [2.58, 2.63, 2.63, 2.63, 2.63, 3.2, 3.2, 3.2, 3.2], "Mo": [2.6, 2.6, 2.6, 2.6, 2.62]}, "next_atom_beyond_those_A": 4.11, "Voronoi_volume_A3": 13.4}, "nearest_atom_to_that_site_now_A": 2.46, "over_the_lowest_form_eV": {"r²SCAN": 0.0}}, {"form": "B", "antisites": ["Mo on Si, 2.6 Å from the empty site"], "element_of_the_empty_site": "Mo", "emptiest_Mo_site_before_it_was_emptied": {"neighbours_A": {"Si": [2.6, 2.6, 2.6, 2.6, 2.6, 2.6, 2.6, 2.6, 2.62, 2.62], "Mo": [3.2, 3.2, 3.2, 3.2]}, "next_atom_beyond_those_A": 4.14, "Voronoi_volume_A3": 13.3}, "nearest_atom_to_that_site_now_A": 2.0, "over_the_lowest_form_eV": {"r²SCAN": 3.05}}, {"form": "C", "antisites": ["Si on Mo, 2.6 Å from the empty site"], "atoms_between_sites": ["Mo"], "element_of_the_empty_site": "Si", "emptiest_Si_site_before_it_was_emptied": {"neighbours_A": {"Si": [2.58, 2.63, 2.63, 2.63, 2.63, 3.2, 3.2, 3.2, 3.2], "Mo": [2.6, 2.6, 2.6, 2.6, 2.62]}, "next_atom_beyond_those_A": 4.11, "Voronoi_volume_A3": 13.4}, "nearest_atom_to_that_site_now_A": 1.92, "host_atoms_well_off_their_sites": 1, "over_the_lowest_form_eV": {"r²SCAN": 3.39}}, {"form": "D", "antisites": ["Si on Mo, 2.6 Å from the empty site"], "atoms_between_sites": ["Mo"], "element_of_the_empty_site": "Si", "emptiest_Si_site_before_it_was_emptied": {"neighbours_A": {"Si": [2.58, 2.63, 2.63, 2.63, 2.63, 3.2, 3.2, 3.2, 3.2], "Mo": [2.6, 2.6, 2.6, 2.6, 2.62]}, "next_atom_beyond_those_A": 4.11, "Voronoi_volume_A3": 13.4}, "nearest_atom_to_that_site_now_A": 1.8, "host_atoms_well_off_their_sites": 1, "over_the_lowest_form_eV": {"r²SCAN": 4.11}}, {"form": "E", "antisites": ["Si on Mo, 2.6 Å from the empty site"], "atoms_between_sites": ["Mo"], "element_of_the_empty_site": "Si", "emptiest_Si_site_before_it_was_emptied": {"neighbours_A": {"Si": [2.58, 2.63, 2.63, 2.63, 2.63, 3.2, 3.2, 3.2, 3.2], "Mo": [2.6, 2.6, 2.6, 2.6, 2.62]}, "next_atom_beyond_those_A": 4.11, "Voronoi_volume_A3": 13.4}, "nearest_atom_to_that_site_now_A": 1.94, "over_the_lowest_form_eV": {"r²SCAN": 4.12}}, {"form": "F", "antisites": ["Si on Mo, 2.6 Å from the empty site"], "atoms_between_sites": ["Mo"], "element_of_the_empty_site": "Si", "emptiest_Si_site_before_it_was_emptied": {"neighbours_A": {"Si": [2.58, 2.63, 2.63, 2.63, 2.63, 3.2, 3.2, 3.2, 3.2], "Mo": [2.6, 2.6, 2.6, 2.6, 2.62]}, "next_atom_beyond_those_A": 4.11, "Voronoi_volume_A3": 13.4}, "nearest_atom_to_that_site_now_A": 2.16, "over_the_lowest_form_eV": {"r²SCAN": 4.24}}, {"form": "G", "antisites": ["Mo on Si, 3.2 Å from the empty site", "Si on Mo, 2.6 Å from the empty site"], "element_of_the_empty_site": "Si", "emptiest_Si_site_before_it_was_emptied": {"neighbours_A": {"Si": [2.58, 2.63, 2.63, 2.63, 2.63, 3.2, 3.2, 3.2, 3.2], "Mo": [2.6, 2.6, 2.6, 2.6, 2.62]}, "next_atom_beyond_those_A": 4.11, "Voronoi_volume_A3": 13.4}, "nearest_atom_to_that_site_now_A": 2.5, "over_the_lowest_form_eV": {"r²SCAN": 4.43}}], "main_hops": [{"hop": 1, "between_forms": ["A", "A"], "atoms_that_move_A": [["Si", 2.36]], "Si_at_the_top": {"neighbours_A": {"Mo": [2.36, 2.36], "Si": [2.53, 2.53, 2.66, 2.66]}, "next_atom_beyond_those_A": 3.14, "Voronoi_volume_A3": 16.4, "Bader_charge_e": 0.08}, "top_over_its_two_ends_eV": {"r²SCAN": [0.58, 0.58]}, "top_over_the_lowest_form_eV": {"r²SCAN": 0.58}}], "lowest_route_in_any_direction": {"hops_in_a_repeat": 2, "repeat_A": 3.2, "highest_hop": 1, "migration_barrier_eV": {"r²SCAN": 0.58, "PBEsol": 0.59, "RPBE": 0.53}}}], "at_the_interface": [{"defect": "the Si vacancy", "searched": {"PET-MAD": {"starts": 800, "forms": 266, "paths": 68}, "r²SCAN": {"forms": 8, "paths": 4, "further_tops_looked_at": 1}}, "forms": [{"form": "A", "emptiest_Si_site_before_it_was_emptied": {"height_A": -1.27, "neighbours_A": {"Si": [2.52, 2.56, 2.57, 2.62, 2.87, 2.93, 3.14, 3.18], "Mo": [2.58, 2.61, 2.63, 2.63], "C": [3.15]}, "next_atom_beyond_those_A": 3.47, "Voronoi_volume_A3": 14.1}, "nearest_atom_to_that_site_now_A": 2.39, "over_the_lowest_form_eV": {"r²SCAN": 0.0}}, {"form": "B", "emptiest_Si_site_before_it_was_emptied": {"height_A": -1.12, "neighbours_A": {"Si": [2.46, 2.57, 2.65, 2.66, 2.7], "Mo": [2.56, 2.59, 2.61, 2.67]}, "next_atom_beyond_those_A": 3.21, "Voronoi_volume_A3": 14.3}, "nearest_atom_to_that_site_now_A": 2.4, "over_the_lowest_form_eV": {"r²SCAN": 0.17}}, {"form": "C", "emptiest_Si_site_before_it_was_emptied": {"height_A": -1.27, "neighbours_A": {"Si": [2.52, 2.57, 2.63, 2.7, 2.73], "Mo": [2.56, 2.58, 2.6, 2.66]}, "next_atom_beyond_those_A": 3.15, "Voronoi_volume_A3": 14.3}, "nearest_atom_to_that_site_now_A": 2.34, "over_the_lowest_form_eV": {"r²SCAN": 0.3}}, {"form": "D", "emptiest_Si_site_before_it_was_emptied": {"height_A": -1.26, "neighbours_A": {"Si": [2.56, 2.58, 2.63, 2.65, 2.72], "Mo": [2.58, 2.58, 2.59, 2.62]}, "next_atom_beyond_those_A": 3.12, "Voronoi_volume_A3": 14.2}, "nearest_atom_to_that_site_now_A": 2.42, "over_the_lowest_form_eV": {"r²SCAN": 0.32}}, {"form": "E", "emptiest_Si_site_before_it_was_emptied": {"height_A": -1.27, "neighbours_A": {"Si": [2.55, 2.57, 2.57, 2.58, 2.91, 2.93, 3.14, 3.17, 3.3], "Mo": [2.58, 2.59, 2.6, 2.61], "C": [3.09]}, "next_atom_beyond_those_A": 3.93, "Voronoi_volume_A3": 13.9}, "nearest_atom_to_that_site_now_A": 2.47, "over_the_lowest_form_eV": {"r²SCAN": 0.34}}, {"form": "F", "emptiest_Si_site_before_it_was_emptied": {"height_A": -1.14, "neighbours_A": {"Mo": [2.58, 2.63, 2.63, 2.69], "Si": [2.58, 2.63, 2.66, 2.66, 2.69]}, "next_atom_beyond_those_A": 2.96, "Voronoi_volume_A3": 14.4}, "nearest_atom_to_that_site_now_A": 2.5, "over_the_lowest_form_eV": {"r²SCAN": 0.64}}, {"form": "G", "emptiest_Si_site_before_it_was_emptied": {"height_A": -1.15, "neighbours_A": {"Si": [2.57, 2.62, 2.63, 2.67, 2.7, 2.93], "Mo": [2.57, 2.62, 2.65, 2.65]}, "next_atom_beyond_those_A": 3.21, "Voronoi_volume_A3": 14.2}, "nearest_atom_to_that_site_now_A": 2.46, "over_the_lowest_form_eV": {"r²SCAN": 0.72}}, {"form": "H", "emptiest_Si_site_before_it_was_emptied": {"height_A": -3.44, "neighbours_A": {"Si": [2.55, 2.57, 2.63, 2.63, 2.65, 3.21, 3.21, 3.24, 3.27], "Mo": [2.58, 2.6, 2.61, 2.62, 2.68]}, "next_atom_beyond_those_A": 4.03, "Voronoi_volume_A3": 13.4}, "nearest_atom_to_that_site_now_A": 2.12, "over_the_lowest_form_eV": {"r²SCAN": 1.48}}], "main_hops": [{"hop": 1, "between_forms": ["C", "F"], "atoms_that_move_A": [["Si", 2.58]], "Si_at_the_top": {"height_A": -1.34, "neighbours_A": {"Mo": [2.43, 2.53, 2.67], "Si": [2.45, 2.66, 2.77, 2.83, 3.01]}, "next_atom_beyond_those_A": 3.13, "Voronoi_volume_A3": 16.7, "Bader_charge_e": -0.05}, "top_over_its_two_ends_eV": {"r²SCAN": [0.56, 0.22]}, "top_over_the_lowest_form_eV": {"r²SCAN": 0.86}}, {"hop": 2, "between_forms": ["F", "E"], "atoms_that_move_A": [["Si", 2.61]], "Si_at_the_top": {"height_A": -1.31, "neighbours_A": {"Mo": [2.42, 2.48], "Si": [2.43]}, "next_atom_beyond_those_A": 2.74, "Voronoi_volume_A3": 17.0, "Bader_charge_e": 0.01}, "top_over_its_two_ends_eV": {"r²SCAN": [0.22, 0.52]}, "top_over_the_lowest_form_eV": {"r²SCAN": 0.86}}, {"hop": 3, "between_forms": ["C", "B"], "atoms_that_move_A": [["Si", 2.86]], "Si_at_the_top": {"height_A": -1.53, "neighbours_A": {"Si": [2.37, 2.47], "Mo": [2.37, 2.42, 2.75]}, "next_atom_beyond_those_A": 3.08, "Voronoi_volume_A3": 17.4, "Bader_charge_e": -0.11}, "top_over_its_two_ends_eV": {"r²SCAN": [0.75, 0.87]}, "top_over_the_lowest_form_eV": {"r²SCAN": 1.04}}, {"hop": 4, "between_forms": ["E", "B"], "atoms_that_move_A": [["Si", 2.42]], "Si_at_the_top": {"height_A": -1.43, "neighbours_A": {"Mo": [2.37, 2.4], "Si": [2.41, 2.51]}, "next_atom_beyond_those_A": 2.83, "Voronoi_volume_A3": 17.6, "Bader_charge_e": -0.01}, "top_over_its_two_ends_eV": {"r²SCAN": [0.74, 0.91]}, "top_over_the_lowest_form_eV": {"r²SCAN": 1.08}}], "lowest_route_along_[-111]": {"hops_in_a_repeat": 4, "repeat_A": {"[-111]": 4.54, "the normal to [-111]": 7.84}, "highest_hop": 4, "migration_barrier_eV": {"r²SCAN": 1.08, "PBEsol": 0.94, "RPBE": 0.94}}, "lowest_route_along_the_normal_to_[-111]": {"hops_in_a_repeat": 4, "repeat_A": {"[-111]": 4.54, "the normal to [-111]": 7.84}, "highest_hop": 4, "migration_barrier_eV": {"r²SCAN": 1.08, "PBEsol": 0.94, "RPBE": 0.94}}}], "result": {"in the perfect crystal": {"migration_barrier_eV": {"r²SCAN": 0.58, "PBEsol": 0.59, "RPBE": 0.53}}, "along [-111]": {"migration_barrier_eV": {"r²SCAN": 1.08, "PBEsol": 0.94, "RPBE": 0.94}}, "along the normal to [-111]": {"migration_barrier_eV": {"r²SCAN": 1.08, "PBEsol": 0.94, "RPBE": 0.94}}, "segregation_energy_eV_negative_if_bound": {"r²SCAN": -0.69, "PBEsol": -0.49, "RPBE": -0.52}, "easiest_top_over_the_lowest_state_in_the_perfect_crystal_eV": {"r²SCAN": 0.39, "PBEsol": 0.45, "RPBE": 0.42}, "easiest_direction_less_the_perfect_crystal_eV": {"r²SCAN": 0.5, "PBEsol": 0.35, "RPBE": 0.41}, "agreement": "The methods agree on the sign. In r²SCAN, PBEsol and RPBE the migration barrier is higher along the interface. They span 0.15 eV, or 30% of the largest.", "with_the_segregation_energy_counted": {"about": "That difference plus the segregation energy is the change in the activation energy of the flux that this defect carries, while it's dilute and in equilibrium with the perfect crystal. A strongly bound one soon fills its sites, and then gains less. Another defect may carry more.", "easiest_direction_less_the_perfect_crystal_eV": {"r²SCAN": -0.19, "PBEsol": -0.14, "RPBE": -0.11}, "agreement": "The methods agree on the sign. In r²SCAN, PBEsol and RPBE that flux has a lower activation energy along the interface. They span 0.08 eV, or 42% of the largest."}, "log10_rates": {"about": "The common logarithm of (kT/h) exp(−E/kT), per second, with that migration barrier as E. The prefactor is assumed, and entropies and correlation are left out, so it may be off by a few powers of ten. It's for a defect that is already there.", "at_100_C": {"easiest direction": {"r²SCAN": -1.7, "PBEsol": 0.2, "RPBE": 0.2, "spread": 1.9}, "perfect crystal": {"r²SCAN": 5.1, "PBEsol": 4.9, "RPBE": 5.7, "spread": 0.8}}, "at_400_C": {"easiest direction": {"r²SCAN": 5.1, "PBEsol": 6.1, "RPBE": 6.1, "spread": 1.0}, "perfect crystal": {"r²SCAN": 8.8, "PBEsol": 8.7, "RPBE": 9.2, "spread": 0.5}}}}, "structures": {"of": "the Si vacancy, at the interface, relaxed in r²SCAN", "cell_A": [[9.0347, 0.0, 0.0], [4.4959, 7.8367, 0.0], [-0.4958, 0.0552, 24.0466]], "interface_at_z_A": 12.02, "symbols": "Mo Mo Mo Mo C C C C C C C C C Si Si Si Si Si Si Si Si Si Si Si Si Si Si Si Si Si Mo Mo Mo Mo Mo Mo Mo Mo Mo Mo Mo Mo Mo Mo Mo Mo Mo Mo Mo Mo C C C C C C C C C C C C C C C C C C C C C C C C C C C Si Si Si Si Si Si Si Si Si Si Si Si Si Si Si Si Si Si Si Si Si Si Si Si Si Si Si Si Si Si Si Si Si Si Si Si Si Si Si Si Si Si Si Si Si Si Si Si Si Si Si Si Si Si Si Si Si Si Si Si Si Si Si Si Si Si", "lowest_form_A": [[0.6, 0.37, 23.58], [5.13, 0.35, 23.55], [2.84, 4.3, 23.55], [7.38, 4.29, 23.73], [2.94, 1.72, 21.39], [5.98, 6.99, 21.56], [4.38, 4.33, 21.5], [9.02, 1.74, 21.56], [11.99, 6.96, 21.32], [10.52, 4.35, 21.49], [5.92, 1.68, 21.5], [8.99, 6.99, 21.49], [7.46, 4.34, 21.49], [2.88, 1.68, 23.28], [9.58, 2.96, 23.5], [7.33, 1.66, 23.64], [5.14, 2.99, 23.62], [5.07, 5.56, 23.64], [11.91, 6.91, 23.2], [9.64, 5.6, 23.67], [7.32, 6.86, 23.5], [4.45, 2.6, 20.82], [7.48, 7.83, 20.81], [5.95, 5.2, 20.93], [1.46, 2.62, 20.82], [4.48, 7.85, 20.84], [2.94, 5.21, 20.77], [7.46, 2.6, 20.94], [10.46, 7.82, 20.77], [8.96, 5.22, 20.91], [6.73, 6.16, 1.82], [11.25, 6.15, 1.81], [4.47, 2.23, 1.78], [9.0, 2.24, 1.81], [7.87, 4.16, 4.07], [3.35, 4.16, 4.04], [5.62, 0.25, 4.04], [1.1, 0.24, 4.05], [9.01, 2.17, 6.31], [4.49, 2.17, 6.28], [11.26, 6.09, 6.29], [6.74, 6.09, 6.32], [1.1, 0.19, 8.59], [5.65, 0.2, 8.5], [3.35, 4.08, 8.51], [7.89, 4.08, 8.61], [6.68, 5.97, 10.78], [11.33, 5.97, 10.74], [4.5, 2.17, 10.68], [9.03, 2.08, 10.96], [7.48, 4.43, 13.95], [5.99, 1.83, 13.89], [8.98, 7.05, 13.76], [4.47, 4.44, 13.82], [2.94, 1.8, 13.85], [5.96, 7.05, 13.94], [10.47, 4.42, 13.89], [8.98, 1.82, 13.99], [12.0, 7.06, 13.9], [7.48, 6.15, 16.43], [5.96, 3.54, 16.43], [4.46, 0.92, 16.37], [4.46, 6.14, 16.42], [2.96, 3.53, 16.38], [1.47, 0.92, 16.44], [10.47, 6.14, 16.38], [8.98, 3.54, 16.47], [7.48, 0.92, 16.45], [7.46, 7.85, 18.93], [5.95, 5.25, 19.0], [4.46, 2.63, 18.93], [4.46, 7.86, 18.95], [2.94, 5.24, 18.89], [1.44, 2.64, 18.94], [10.46, 7.85, 18.9], [8.98, 5.25, 18.99], [7.47, 2.62, 19.01], [8.99, 7.48, 1.74], [2.21, 0.92, 1.71], [4.49, 7.47, 1.71], [6.73, 0.9, 1.77], [6.74, 3.54, 1.83], [4.44, 4.85, 1.77], [2.24, 3.54, 1.74], [8.99, 4.85, 1.83], [10.14, 5.48, 4.04], [7.85, 6.77, 4.04], [5.62, 5.48, 4.04], [12.37, 6.77, 4.04], [7.89, 1.55, 4.04], [5.59, 2.84, 4.04], [3.36, 1.55, 4.02], [10.12, 2.85, 4.04], [2.23, 3.48, 6.3], [8.99, 4.78, 6.34], [6.75, 3.49, 6.31], [4.47, 4.78, 6.3], [4.49, 7.4, 6.31], [6.74, 0.86, 6.32], [9.0, 7.4, 6.3], [2.22, 0.86, 6.31], [3.39, 1.46, 8.56], [10.12, 2.77, 8.62], [7.9, 1.48, 8.6], [5.62, 2.8, 8.56], [5.62, 5.42, 8.57], [12.38, 6.7, 8.58], [10.13, 5.44, 8.62], [7.9, 6.72, 8.64], [2.31, 0.78, 10.77], [4.48, 7.3, 10.85], [6.66, 0.71, 10.79], [6.73, 3.39, 10.86], [4.49, 4.71, 10.75], [2.28, 3.4, 10.83], [9.07, 4.68, 10.84], [8.96, 5.28, 13.23], [7.52, 2.71, 13.29], [10.52, 7.94, 13.2], [6.02, 5.33, 13.2], [4.47, 2.68, 13.16], [7.42, 7.9, 13.2], [2.93, 5.32, 13.18], [1.41, 2.68, 13.27], [4.47, 7.94, 13.31], [8.97, 7.02, 15.73], [7.48, 4.4, 15.81], [5.99, 1.8, 15.78], [5.96, 7.02, 15.81], [4.47, 4.41, 15.74], [2.95, 1.79, 15.74], [11.99, 7.03, 15.79], [10.47, 4.4, 15.78], [8.99, 1.8, 15.86], [4.46, 0.89, 18.27], [7.46, 6.11, 18.33], [5.97, 3.51, 18.34], [1.47, 0.9, 18.31], [4.46, 6.12, 18.31], [2.96, 3.5, 18.27], [7.48, 0.9, 18.33], [10.46, 6.12, 18.28], [8.96, 3.51, 18.35]], "top_of_the_easiest_route_A": [[0.6, 0.37, 23.58], [5.13, 0.35, 23.55], [2.84, 4.3, 23.55], [7.38, 4.29, 23.73], [2.94, 1.72, 21.39], [5.98, 6.99, 21.56], [4.38, 4.33, 21.5], [9.02, 1.74, 21.56], [11.99, 6.96, 21.32], [10.52, 4.35, 21.49], [5.92, 1.68, 21.5], [8.99, 6.99, 21.49], [7.46, 4.34, 21.49], [2.88, 1.68, 23.28], [9.58, 2.96, 23.5], [7.33, 1.66, 23.64], [5.14, 2.99, 23.62], [5.07, 5.56, 23.64], [11.91, 6.91, 23.2], [9.64, 5.6, 23.67], [7.32, 6.86, 23.5], [4.45, 2.6, 20.82], [7.48, 7.83, 20.81], [5.95, 5.2, 20.93], [1.46, 2.62, 20.82], [4.48, 7.85, 20.84], [2.94, 5.21, 20.77], [7.46, 2.6, 20.94], [10.46, 7.82, 20.77], [8.96, 5.22, 20.91], [6.73, 6.2, 1.81], [11.25, 6.2, 1.81], [4.47, 2.28, 1.78], [9.0, 2.28, 1.81], [7.87, 4.25, 4.07], [3.34, 4.24, 4.05], [5.62, 0.33, 4.04], [1.1, 0.33, 4.04], [9.0, 2.3, 6.31], [4.48, 2.3, 6.28], [11.25, 6.22, 6.3], [6.74, 6.21, 6.3], [1.1, 0.34, 8.53], [5.62, 0.36, 8.51], [3.35, 4.27, 8.56], [7.88, 4.26, 8.58], [6.81, 6.26, 10.83], [11.15, 6.28, 10.8], [4.47, 2.31, 10.62], [9.01, 2.32, 10.9], [7.45, 4.33, 13.95], [5.98, 1.69, 13.82], [8.94, 6.94, 13.88], [4.45, 4.33, 13.78], [2.92, 1.68, 13.81], [5.93, 6.93, 13.98], [10.46, 4.32, 13.93], [8.96, 1.72, 13.91], [11.96, 6.92, 13.93], [7.46, 6.06, 16.45], [5.95, 3.45, 16.41], [4.45, 0.85, 16.38], [4.44, 6.05, 16.44], [2.95, 3.45, 16.38], [1.45, 0.85, 16.43], [10.45, 6.06, 16.42], [8.96, 3.46, 16.45], [7.46, 0.85, 16.43], [7.46, 7.81, 18.93], [5.94, 5.21, 19.0], [4.45, 2.59, 18.93], [4.46, 7.83, 18.94], [2.93, 5.2, 18.9], [1.44, 2.6, 18.94], [10.45, 7.82, 18.9], [8.97, 5.21, 18.99], [7.46, 2.58, 19.0], [8.99, 7.52, 1.74], [2.21, 0.96, 1.71], [4.48, 7.51, 1.72], [6.73, 0.94, 1.77], [6.74, 3.59, 1.83], [4.44, 4.89, 1.77], [2.24, 3.58, 1.74], [8.99, 4.89, 1.83], [10.14, 5.56, 4.03], [7.85, 6.86, 4.03], [5.61, 5.56, 4.04], [12.37, 6.86, 4.04], [7.88, 1.64, 4.04], [5.59, 2.93, 4.03], [3.36, 1.64, 4.03], [10.12, 2.93, 4.04], [2.23, 3.61, 6.33], [8.99, 4.9, 6.32], [6.76, 3.61, 6.31], [4.46, 4.91, 6.31], [4.48, 7.52, 6.3], [6.74, 1.0, 6.3], [8.99, 7.53, 6.29], [2.21, 0.98, 6.32], [3.33, 1.66, 8.52], [10.12, 2.94, 8.64], [7.91, 1.64, 8.62], [5.61, 2.98, 8.55], [5.67, 5.55, 8.54], [12.34, 6.92, 8.6], [10.13, 5.58, 8.62], [7.87, 6.87, 8.57], [8.97, 7.68, 10.78], [2.2, 1.01, 10.74], [4.45, 5.91, 10.59], [6.7, 1.05, 10.74], [6.65, 3.63, 10.83], [2.32, 3.64, 10.88], [9.02, 4.87, 10.94], [8.95, 5.18, 13.29], [7.48, 2.63, 13.24], [10.46, 7.75, 13.17], [5.99, 5.23, 13.18], [4.45, 2.55, 13.12], [7.4, 7.74, 13.18], [2.89, 5.2, 13.16], [1.42, 2.61, 13.21], [4.43, 7.8, 13.54], [8.95, 6.94, 15.77], [7.45, 4.33, 15.81], [5.97, 1.71, 15.74], [5.94, 6.93, 15.85], [4.45, 4.33, 15.71], [2.94, 1.71, 15.72], [11.96, 6.93, 15.83], [10.47, 4.32, 15.79], [8.97, 1.72, 15.84], [4.46, 0.86, 18.27], [7.45, 6.06, 18.34], [5.96, 3.46, 18.33], [1.46, 0.86, 18.31], [4.45, 6.07, 18.32], [2.95, 3.46, 18.27], [7.47, 0.86, 18.32], [10.46, 6.07, 18.3], [8.95, 3.47, 18.35]]}, "run_times": ["search for forms and paths on the learned potential PET-MAD (143 atoms): 2,506 s on 16 vCPUs (Intel Xeon).", "r²SCAN relaxations of forms, paths and saddles in the DFT code, 16 runs (80 to 143 atoms): 98 to 2,035 s each on 8 vCPUs (AMD EPYC, Intel Xeon).", "search for forms and paths on the learned potential PET-MAD, 6 runs (80 to 143 atoms): 2 to 1,062 s each on 8 vCPUs (AMD EPYC, Intel Xeon).", "r²SCAN single point, with a search for lower electronic states, in the DFT code, 2 runs (143 to 144 atoms): 33 to 37 s each on one H200.", "r²SCAN single point, with a search for lower electronic states, in the DFT code, 11 runs (143 atoms): 339 to 1,541 s each on 16 vCPUs (AMD EPYC, Intel Xeon).", "PBEsol stresses of the perfect crystal, for its lattice, in the DFT code (3 atoms): 20 s on 16 vCPUs (AMD EPYC).", "PBEsol single point, with a search for lower electronic states, in the DFT code, 2 runs (143 to 144 atoms): 16 s each on one H200.", "PBEsol single point, with a search for lower electronic states, in the DFT code, 2 runs (143 atoms): 136 to 166 s each on 16 vCPUs (AMD EPYC).", "RPBE stresses of the perfect crystal, for its lattice, in the DFT code (3 atoms): 19 s on 16 vCPUs (AMD EPYC).", "RPBE single point, with a search for lower electronic states, in the DFT code, 2 runs (143 to 144 atoms): 17 to 18 s each on one H200.", "RPBE single point, with a search for lower electronic states, in the DFT code, 2 runs (143 atoms): 149 to 413 s each on 16 vCPUs (AMD EPYC, Intel Xeon).", "r²SCAN single point, with a search for lower electronic states, in the DFT code, 10 runs (80 to 81 atoms): 217 to 344 s each on 8 vCPUs (AMD EPYC, Intel Xeon).", "PBEsol single point, with a search for lower electronic states, in the DFT code, 5 runs (80 to 81 atoms): 68 to 227 s each on 8 vCPUs (AMD EPYC, Intel Xeon).", "RPBE single point, with a search for lower electronic states, in the DFT code, 5 runs (80 to 81 atoms): 96 to 194 s each on 8 vCPUs (AMD EPYC).", "r²SCAN relaxation (80 atoms): 115 s on 8 vCPUs (Intel Xeon).", "rev-vdW-DF2 stresses of the perfect crystal, for its lattice, in the DFT code (3 atoms): 36 s on 16 vCPUs (Intel Xeon).", "rev-vdW-DF2 single point, with a search for lower electronic states, in the DFT code, 2 runs (80 to 81 atoms): 86 to 112 s each on 8 vCPUs (AMD EPYC).", "r²SCAN relaxation (431 atoms): 16 s on one H100.", "r²SCAN single point, with a search for lower electronic states, in the DFT code, 2 runs (431 to 432 atoms): 56 to 69 s each on one H100.", "PBEsol single point, with a search for lower electronic states, in the DFT code, 2 runs (431 to 432 atoms): 24 to 35 s each on one H100.", "RPBE single point, with a search for lower electronic states, in the DFT code, 2 runs (431 to 432 atoms): 19 to 32 s each on one H100.", "rev-vdW-DF2 single point, with a search for lower electronic states, in the DFT code, 2 runs (431 to 432 atoms): 22 to 34 s each on one H100."]}